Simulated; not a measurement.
{"material": "Fd-3m TiW(100) [bcc (100)] on P4₂/mnm TiO₂(100)", "family": "metals on semiconductors and insulators", "design": {"substrate": "TiO2", "film": "TiW", "fit": 1}, "method": "One abrupt interface between two stoichiometric slabs in vacuum, at 0 K, with the film strained to the substrate. Indices are on the axes of each space group's standard setting. Each crystal was relaxed beforehand in r²SCAN+rVV10 in VASP. The learned potential PET-MAD ranked its faces and endings, and with D3 chose the arrangement, and but for magnetic metals and some other magnets set the film's thinning and inner displacements and each slab's far face, which DFT holds as they are. r²SCAN+rVV10 in our DFT code (PAW, 480 eV, dipole correction) relaxed up to 6 Å on each side of the interface, and the same atoms of each slab alone, for up to three pairs of endings. The values are those of the pair with the highest work of separation less the cost of its two cuts, which is the potential's less what the bare slabs gain in DFT. Band edges are those of the unstrained bulk crystals in HSE06, plus any spin–orbit shift from r²SCAN in VASP, lined up by the atoms' potentials in each slab's middle, and followed to the interface along any field there.", "check_against_measurements": {"summary": "The barriers were compared with published measurements on 249 pairs, whatever face was measured and with a pair's two barriers related by its measured gap, and were 0.45 eV off for electrons and 0.53 for holes (root mean square), with the largest misses on wide gaps. Their differences between two substrates under one metal beat predicting none, though for electrons only narrowly without the gaps of over 5 eV, but those between two metals on one substrate didn't: they were 0.44 eV off against 0.38, though 70% of those measured at 0.2 eV or more had the right sign. The works were compared with those of 62 pairs, mostly from liquid drops on ceramics or glass and then raised by 28% (the median by which the solid metals' calculated surface energies exceed their liquids' measured surface tensions), and were 0.76 J/m² too high on average, most of all on nitrides, SiC and diamond, and their differences were worse than predicting none (1.04 against 0.54 J/m²). The dipole is unchecked. Where two metals' barriers were calculated to differ by 0.65 eV or more, the measured difference was typically a third of that, so a ranking of metals is the calculation's, and may not hold in real contacts. The 25 electron barriers that were calculated at 0.6 eV or less, with 1.5 eV or more for holes, were 0.5 eV too low on average. About a fifth of the library was added after this comparison: most of its magnets, ordered alloys and semimetals, every crystal of over 24 atoms, and those with Pr, Nd or a noble gas. Eleven electron barriers with those metals, seven of them Cr's, were then 0.77 eV off, or 0.43 without Cr on BN, which was 2.2 eV too low. Three more were stopped unfinished.", "properties": {"electron barrier": {"bar": "missed, with an error in a change of substrate of 0.63 eV, against a bar of 0.40 and 1.31 for predicting no change", "least_change_taken_as_resolved": "0.65 eV"}, "hole barrier": {"bar": "missed, with an error in a change of substrate of 0.80 eV, against a bar of 0.40 and 1.71 for predicting no change", "least_change_taken_as_resolved": "0.8 eV"}}, "failed": {"a barrier's change between two metals on one substrate": "an error of 0.44 eV, against a bar of 0.40 and 0.38 for predicting no change", "work of separation": "an error in a change of 1.04 J/m², against a bar of 0.45 and 0.54 for predicting no change"}}, "known_limit": "Against measurements of liquid metals on crystals with a gap, this method's works of separation did worse than predicting no change. They are those of ideal, clean faces, and can be many times the measured ones, above all on diamond, SiC and nitrides.", "warnings": ["TiW is a small ordered cell, which stands for a crystal whose mixed atoms are usually disordered.", "Nothing tests how far the two crystals would react in time, or whether this interface could be grown. Other faces, endings or oxygen contents can give very different values."], "caution": "Some of these results are doubtful; see the notes after them.", "substrate": {"formula": "TiO2", "space_group": "P4_2/mnm", "lattice_lengths_A": [4.587, 4.587, 2.957], "face": "(100)", "cells_in_the_ending": 1, "outer_planes_before_relaxing": "O, Ti at 0.9 Å, O at 1.8 Å, O at 2.3 Å", "on_the_relaxed_bare_face": "each element's outermost atom lies at a depth of 0.0 Å for O and 1.0 Å for Ti", "hse06_gap_eV": 3.37, "r2scan_rvv10_gap_without_spin_orbit_coupling_eV": 2.21, "spin_orbit_coupling_included": false, "bare_ionisation_energy_eV": 8.38, "bare_electron_affinity_eV": 5.0}, "film": {"formula": "TiW", "space_group": "Fd-3m", "lattice_lengths_A": [6.341, 6.341, 6.341], "face": "(100)", "cells_in_the_ending": 1, "outer_planes_before_relaxing": "TiW, TiW at 1.6 Å", "on_the_relaxed_bare_face": "each element's outermost atom lies at a depth of 0.0 Å for Ti and 0.2 Å for W", "note": "The lattice lengths are the unstrained crystal's, and the bare levels the strained film's.", "bare_work_function_eV": 3.8}, "fit": "2 cells of TiW(100) on 3 of TiO₂(100), with [011] along [010], in 40.7 Å² and 104 atoms; the film is strained by +2.3% and −1.1% in the plane and −0.8% along its normal", "values": {"electron_barrier_eV": 0.46, "hole_barrier_eV": 2.92, "work_of_separation_J_per_m2": 2.28, "shortest_distance_across_A": 1.88, "interface_dipole_eV": -1.66}, "standard_errors": {"electron_barrier_eV": 0.2, "hole_barrier_eV": 0.2, "interface_dipole_eV": 0.2}, "definitions": {"electron_barrier_eV": "The substrate's conduction edge less the Fermi level.", "hole_barrier_eV": "The Fermi level less the substrate's valence edge.", "work_of_separation_J_per_m2": "The energy to part the interface into two relaxed slabs, with the film still strained.", "shortest_distance_across_A": "The shortest distance between an atom of the substrate and one of the film.", "interface_dipole_eV": "How far joining raises the film's levels against the substrate's, from where a common vacuum level puts them.", "standard_errors": "Rough allowances for tied endings, a field in a slab, charge in r²SCAN's bands or a semimetal's gap on the k-mesh. They aren't statistical, and leave out the method's own error."}, "search": ["the learned potential PET-MAD, with D3's dispersion, relaxed 32 placings, and has a work of separation of 2.70 J/m² for this one", "TiO₂ ends, before relaxing and in one cell of its face, in O, Ti at 0.9 Å, O at 1.8 Å, O at 2.3 Å", "TiW ends, before relaxing and in one cell of its face, in TiW, TiW at 1.6 Å", "TiW's indices are on its ordered cell's axes, and its (100) is the (100) face of its parent bcc"], "other_endings": [], "bonding": "shortest distance across 1.88 Å (Ti–O, the film's atom first); contacts within 1.17 times their covalent radii and 0.7 Å of both atoms' shortest: Ti–O 7.4 per nm² at 1.88–2.03 Å, W–O 4.9 per nm² at 2.11 Å", "structure": {"cell_A": [[0.0, 4.587, 0.0], [-8.872, 0.0, 0.0], [0.0, 0.0, 44.8]], "symbols": "O Ti O O Ti O O Ti O O Ti O O Ti O O Ti O O Ti O O Ti O O Ti O O Ti O O Ti O O Ti O O Ti O O Ti O O Ti O O Ti O O Ti O O Ti O O Ti O O Ti O O Ti O O Ti O O Ti O O Ti O Ti W Ti W Ti W Ti W Ti W Ti W Ti W Ti W Ti W Ti W Ti W Ti W Ti W Ti W Ti W Ti W", "substrate_atoms": 72, "positions_from_the_learned_potential_A": [[-5.92, 1.71, 7.1], [-4.44, 2.21, 8.07], [-5.91, 3.41, 8.85], [-4.44, 1.0, 9.44], [-5.92, 4.55, 10.31], [-4.44, 3.74, 11.21], [-5.91, 1.45, 11.72], [-4.44, 2.29, 12.63], [-5.91, 3.19, 13.53], [-4.44, 0.9, 14.02], [-5.91, 0.0, 14.92], [-4.44, 3.69, 15.82], [-5.91, 1.4, 16.32], [-4.44, 2.29, 17.22], [-5.91, 3.19, 18.11], [-4.44, 0.9, 18.61], [-5.91, 0.0, 19.51], [-4.44, 3.69, 20.45], [-5.89, 1.37, 20.98], [-4.43, 2.38, 21.82], [-5.96, 3.25, 22.71], [-4.43, 1.04, 23.43], [-5.9, 4.58, 24.03], [-4.47, 3.5, 24.89], [-2.96, 1.71, 7.1], [-1.48, 2.21, 8.07], [-2.95, 3.41, 8.85], [-1.48, 1.0, 9.44], [-2.97, 4.55, 10.31], [-1.48, 3.74, 11.21], [-2.96, 1.45, 11.72], [-1.48, 2.29, 12.63], [-2.96, 3.19, 13.53], [-1.48, 0.9, 14.02], [-2.96, 0.0, 14.92], [-1.48, 3.69, 15.82], [-2.96, 1.4, 16.32], [-1.48, 2.29, 17.22], [-2.96, 3.19, 18.11], [-1.48, 0.9, 18.61], [-2.96, 0.0, 19.51], [-1.48, 3.69, 20.43], [-2.99, 1.38, 20.98], [-1.52, 2.29, 21.75], [-2.92, 3.24, 22.73], [-1.52, 1.04, 23.33], [-2.98, 4.58, 24.09], [-1.31, 3.96, 25.2], [-0.0, 1.71, 7.1], [-7.4, 2.21, 8.07], [-8.87, 3.41, 8.85], [-7.39, 1.0, 9.44], [-0.01, 4.55, 10.31], [-7.39, 3.74, 11.21], [-8.87, 1.45, 11.72], [-7.39, 2.29, 12.63], [0.0, 3.19, 13.53], [-7.39, 0.9, 14.02], [0.0, 0.0, 14.92], [-7.39, 3.69, 15.82], [0.0, 1.4, 16.32], [-7.39, 2.29, 17.22], [0.0, 3.19, 18.11], [-7.39, 0.9, 18.61], [0.0, 0.0, 19.51], [-7.39, 3.68, 20.43], [-0.0, 1.36, 20.98], [-7.36, 2.27, 21.73], [-8.87, 3.24, 22.71], [-7.36, 1.05, 23.32], [-0.0, 0.03, 23.85], [-7.53, 3.98, 25.19], [-4.42, 0.46, 37.7], [-2.19, 2.74, 37.47], [-2.19, 0.45, 36.15], [-4.41, 2.75, 36.12], [-2.19, 2.75, 34.56], [-4.41, 0.45, 34.52], [-4.41, 2.75, 32.96], [-2.19, 0.46, 32.96], [-4.41, 0.44, 31.4], [-2.19, 2.75, 31.41], [-2.2, 0.46, 29.81], [-4.41, 2.72, 29.83], [-2.2, 2.74, 28.25], [-4.41, 0.39, 28.25], [-4.4, 2.62, 26.52], [-2.15, 0.36, 26.85], [-8.85, 0.46, 37.7], [-6.62, 2.74, 37.47], [-6.63, 0.45, 36.15], [-8.85, 2.75, 36.12], [-6.63, 2.75, 34.56], [-8.85, 0.45, 34.52], [-8.85, 2.75, 32.96], [-6.63, 0.46, 32.96], [-8.84, 0.46, 31.41], [-6.63, 2.75, 31.41], [-6.62, 0.46, 29.8], [-8.85, 2.77, 29.84], [-6.63, 2.74, 28.24], [-8.84, 0.5, 28.25], [-8.85, 3.01, 26.43], [-6.68, 0.36, 26.86]], "relaxed_positions_A": [[-5.92, 1.71, 7.1], [-4.44, 2.21, 8.07], [-5.91, 3.41, 8.85], [-4.44, 1.0, 9.44], [-5.92, 4.55, 10.31], [-4.44, 3.74, 11.21], [-5.91, 1.45, 11.72], [-4.44, 2.29, 12.63], [-5.91, 3.19, 13.53], [-4.44, 0.9, 14.02], [-5.91, 0.0, 14.92], [-4.44, 3.69, 15.82], [-5.91, 1.4, 16.32], [-4.44, 2.29, 17.22], [-5.91, 3.19, 18.11], [-4.44, 0.9, 18.61], [-5.91, 0.0, 19.51], [-4.44, 3.68, 20.43], [-5.89, 1.37, 20.96], [-4.43, 2.39, 21.86], [-5.95, 3.25, 22.71], [-4.43, 1.05, 23.42], [-5.9, 4.61, 24.09], [-4.44, 3.54, 24.9], [-2.96, 1.71, 7.1], [-1.48, 2.21, 8.07], [-2.95, 3.41, 8.85], [-1.48, 1.0, 9.44], [-2.97, 4.55, 10.31], [-1.48, 3.74, 11.21], [-2.96, 1.45, 11.72], [-1.48, 2.29, 12.63], [-2.96, 3.19, 13.53], [-1.48, 0.9, 14.02], [-2.96, 0.0, 14.92], [-1.48, 3.69, 15.82], [-2.96, 1.4, 16.32], [-1.48, 2.29, 17.22], [-2.96, 3.19, 18.11], [-1.48, 0.9, 18.61], [-2.96, 0.0, 19.51], [-1.48, 3.68, 20.41], [-2.98, 1.37, 20.96], [-1.53, 2.28, 21.75], [-2.92, 3.25, 22.72], [-1.49, 1.07, 23.33], [-2.97, 4.61, 24.1], [-1.33, 3.94, 25.19], [-0.0, 1.71, 7.1], [-7.4, 2.21, 8.07], [-8.87, 3.41, 8.85], [-7.39, 1.0, 9.44], [-0.01, 4.55, 10.31], [-7.39, 3.74, 11.21], [-8.87, 1.45, 11.72], [-7.39, 2.29, 12.63], [0.0, 3.19, 13.53], [-7.39, 0.9, 14.02], [0.0, 0.0, 14.92], [-7.39, 3.69, 15.82], [0.0, 1.4, 16.32], [-7.39, 2.29, 17.22], [0.0, 3.19, 18.11], [-7.39, 0.9, 18.61], [0.0, 0.0, 19.51], [-7.39, 3.67, 20.41], [0.0, 1.35, 20.97], [-7.35, 2.27, 21.74], [-8.87, 3.25, 22.68], [-7.38, 1.07, 23.32], [0.0, -0.01, 23.87], [-7.52, 3.95, 25.19], [-4.43, 0.44, 37.72], [-2.2, 2.73, 37.49], [-2.21, 0.43, 36.17], [-4.42, 2.73, 36.14], [-2.21, 2.73, 34.58], [-4.42, 0.44, 34.54], [-4.42, 2.73, 32.99], [-2.2, 0.44, 32.98], [-4.42, 0.46, 31.43], [-2.21, 2.74, 31.42], [-2.23, 0.46, 29.81], [-4.42, 2.73, 29.82], [-2.2, 2.73, 28.26], [-4.42, 0.4, 28.26], [-4.42, 2.58, 26.51], [-2.16, 0.34, 26.86], [-8.87, 0.44, 37.72], [-6.64, 2.73, 37.49], [-6.64, 0.43, 36.17], [-8.86, 2.73, 36.14], [-6.64, 2.73, 34.58], [-8.86, 0.44, 34.54], [-8.86, 2.73, 32.99], [-6.64, 0.44, 32.98], [-8.86, 0.44, 31.41], [-6.64, 2.74, 31.43], [-6.62, 0.46, 29.81], [-8.86, 2.76, 29.87], [-6.65, 2.73, 28.25], [-8.86, 0.51, 28.3], [-8.86, 3.06, 26.43], [-6.69, 0.34, 26.86]], "largest_force_eV_per_A": 0.069}, "notes_on_the_results": {"warnings": ["The Fermi level has reached r²SCAN's own conduction band, whose carriers hold it back, so the barriers are less sure. The edges are read just behind the relaxed atoms."]}, "run_times": ["structure search with the learned potential PET-MAD and D3 (104 atoms): 169 s on 16 vCPUs (AMD EPYC).", "r²SCAN+rVV10 potentials and edges of a bulk crystal in our DFT code (6 atoms): 4 s on 16 vCPUs (AMD EPYC).", "HSE06 band edges of a bulk crystal in our DFT code (6 atoms): 6 s on 16 vCPUs (AMD EPYC).", "r²SCAN+rVV10 relaxation of a slab in our DFT code, 3 runs (32 to 104 atoms): 32 to 257 s each on 16 vCPUs (AMD EPYC).", "r²SCAN+rVV10 single point of a slab in our DFT code, 3 runs (32 to 104 atoms): 30 to 250 s each on 16 vCPUs (AMD EPYC)."]}